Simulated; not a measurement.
{"series": "The slip by 1/2[1 -1 0] on (1 1 0) in rock-salt TiN, by normal strain", "what_changes": "the normal strain", "about": "These values are gathered from the members' own records, and the series may have further members that aren't given here. A pair of members is compared in the methods that have both. The methods disagree on it if two put it in opposite orders, each by more than any stated margin, and it's otherwise too close to tell if one is within that margin. Signs are counted likewise. A percentage is null where the mean size is within the margin. Agreement between methods doesn't show that they're right.", "quantities": [{"quantity": "the highest energy on the straight path, in mJ/m²", "methods_and_checks": [{"for": ["−3% of normal strain", "+3% of normal strain"], "about": "r²SCAN relaxed a member in the DFT code, with plane waves and PAW, and any other functional is a single point on that structure, scaled to its own volume but for HSE06 and TASK. The strain lies along the normal, with the plane's lattice held. Every functional's energy is at r²SCAN's constant normal stress, and counts the work done against that, which is most of the strain's effect, so their agreement on it says little. The energy of slip hasn't been checked against measurements. The effect of strain or of carriers hasn't been checked against measurements."}, {"for": ["none"], "about": "r²SCAN relaxed a member in the DFT code, with plane waves and PAW, and any other functional is a single point on that structure, scaled to its own volume but for HSE06 and TASK. The energy of slip hasn't been checked against measurements."}], "members": [{"member": "−3% of normal strain", "r2SCAN": 2122.0, "PBEsol": 2253.0, "RPBE": 1870.0, "LDA": 2377.0}, {"member": "none", "r2SCAN": 1446.0, "PBEsol": 1549.0, "RPBE": 1191.0, "LDA": 1667.0}, {"member": "+3% of normal strain", "r2SCAN": 931.0, "PBEsol": 1001.0, "RPBE": 685.0, "LDA": 1113.0}], "agreement": {"margin": 5.0, "all methods": {"on_each_member's_sign": {"agree": 3, "disagree": 0}, "on_each_pair's_order": {"agree": 3, "disagree": 0}}, "PBEsol against r2SCAN": {"on_each_member's_sign": {"agree": 3, "disagree": 0}, "on_each_pair's_order": {"agree": 3, "disagree": 0}, "mean_difference": 101.0, "mean_absolute_difference_as_percent_of_the_mean_size": 6.8, "mean_absolute_difference_in_changes_between_members_as_percent_of_their_mean_size": 5.1}, "RPBE against r2SCAN": {"on_each_member's_sign": {"agree": 3, "disagree": 0}, "on_each_pair's_order": {"agree": 3, "disagree": 0}, "mean_difference": -251.0, "mean_absolute_difference_as_percent_of_the_mean_size": 16.7, "mean_absolute_difference_in_changes_between_members_as_percent_of_their_mean_size": 0.8}, "LDA against r2SCAN": {"on_each_member's_sign": {"agree": 3, "disagree": 0}, "on_each_pair's_order": {"agree": 3, "disagree": 0}, "mean_difference": 219.0, "mean_absolute_difference_as_percent_of_the_mean_size": 14.6, "mean_absolute_difference_in_changes_between_members_as_percent_of_their_mean_size": 6.1}}}]}